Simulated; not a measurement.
{"material": "perovskite BaTiO₃ with 1 Na for Ba and 1 Nb for Ti in 8 formula units, with its cations in a quasi-random order, stress-free", "wanted": "its energy against competing phases", "series": ["perovskite ATiO₃ with 1 Na for A and 1 Nb for Ti in 8 formula units, with its cations in a quasi-random order, stress-free: A changes", "perovskite BaTiO₃ with 1 Na for Ba and 1 M for Ti in 8 formula units, with its cations in a quasi-random order, stress-free: M changes", "perovskite BaTiO₃ with 1 Na for Ba in 8 formula units, made neutral, with its cations in a quasi-random order, stress-free: what makes it neutral changes", "perovskite BaTiO₃ with 1 M for Ba and 1 Nb for Ti in 8 formula units, with its cations in a quasi-random order, stress-free: M changes", "perovskite BaTiO₃ with n times 1 Na for Ba and 1 Nb for Ti, with its cations in a quasi-random order, stress-free: the share changes"], "method": "Plane-wave PAW DFT in VASP 6.6.1 (a patched build, r10), at 0 K and without spin, in a neutral periodic cell, Ba₇NaTi₇NbO₂₄. It has a cutoff of 600 eV, mostly the GW potentials, a correction for Pulay stress, and 8 k-points, moved a quarter of a step off Γ. Its cations' order is the one in that cell whose pair correlations are nearest to a random alloy's. The learned potential PET-MAD searched for distortions from 34 shaken starts, and PBEsol relaxed its lowest 3 minima and went on from the lowest. Each functional relaxed the atoms and the lattice itself, and went on downhill wherever a vibration at Γ was unstable, alone or with a strain, whose stiffness was taken from the learned potential. So only distortions with this cell's period were tried. PBEsol then relaxed the cell again from the forms into which a field of 1 MV/cm, in any functional, had switched it while storing under a quarter of its work. The forms that the field gave in the LDA were also relaxed in their own functional. The other functionals relaxed PBEsol's lowest too, and each kept its own lowest. Each other phase has its own search and relaxations, in a cell and on a k-mesh of its own. HSE06's energies are for the r²SCAN+rVV10 structures, as PBEsol's on a fine k-mesh plus the hybrid's change from it on a coarse one.", "definitions": "A formula unit is that of the undoped host, BaTiO₃, with its share of any added or missing atoms. Energies have no zero-point or thermal part, and no surfaces. A cell's framework is the bonds of the cations on Ti's sites, up to 1.3 times each one's mean length. The cell counts as its phase while it keeps most of the ideal framework's bonds, gains few others, and keeps roughly its shape, so it may be tilted, distorted, or rebuilt around a dopant. Coordinations are Hoppe's effective ones. Other compounds of these elements, which weren't tried, may lie lower.", "known_errors": ["These energies have no check against measurements for such oxides.", "In four cases, finer k-meshes moved these energies by up to 1.5 meV per formula unit (6% of that difference), and HSE06's by up to 4 meV (1% of that one).", "A doped cell is one arrangement, and not an average over them. So the arrangement, and the cell's shape, can decide the sign of a change, and of a trend with the share.", "The learned potential slightly favours polar forms. Of the first 135 cells that were searched again from another seed, two ended lower, by 1 and 4 meV per formula unit. "], "a_formula_unit_could_split_into": {"perovskite BaTiO₃": 0.875, "perovskite NaNbO₃": 0.125}, "its energy over the compounds into which it could split, in meV per formula unit": {"r²SCAN+rVV10": 46.9, "PBEsol": 29.4, "LDA": 37.8, "HSE06": 34.7, "methods_agree_on_the_sign": "yes"}, "each_phase_in_r²SCAN+rVV10": {"perovskite": {"space_group": "R3m", "a_b_c_A": [3.999, 3.999, 3.999], "volume_per_formula_unit_A3": 63.97, "mean_bond_A_and_coordination": {"Ba": [2.825, 11.9], "Na": [2.75, 10.0], "Ti": [1.948, 5.1], "Nb": [1.993, 5.9]}, "framework's_bonds": {"ideal": 48, "lost": 0, "new": 0}, "largest_shift_from_an_ideal_site_A": 0.34, "HSE06_gap_eV": 3.59}, "perovskite BaTiO₃": {"space_group": "R3m", "a_b_c_A": [4.005, 4.005, 4.007], "volume_per_formula_unit_A3": 64.27, "mean_bond_A_and_coordination": {"Ba": [2.829, 11.9], "Ti": [1.952, 5.1]}, "framework's_bonds": {"ideal": 24, "lost": 0, "new": 0}, "largest_shift_from_an_ideal_site_A": 0.19, "HSE06_gap_eV": 3.87}, "perovskite NaNbO₃": {"space_group": "Cc", "a_b_c_A": [3.897, 3.897, 3.894], "volume_per_formula_unit_A3": 59.13, "mean_bond_A_and_coordination": {"Na": [2.442, 6.3], "Nb": [1.959, 5.4]}, "framework's_bonds": {"ideal": 24, "lost": 0, "new": 0}, "largest_shift_from_an_ideal_site_A": 0.4, "HSE06_gap_eV": 4.3}}, "run_times": ["a search with the learned potential PET-MAD, 3 runs (20 to 40 atoms): 81 to 159 s each on 16 vCPUs (AMD EPYC, Intel Xeon).", "PBEsol relaxation in VASP, 5 runs (40 atoms): 400 to 1,089 s each on 32 vCPUs (AMD EPYC, Intel Xeon).", "PBEsol forces on displaced atoms in VASP, 11 runs (40 atoms): 1,308 to 2,249 s each on 32 vCPUs (AMD EPYC, Intel Xeon).", "r²SCAN+rVV10 relaxation in VASP, 3 runs (40 atoms): 1,008 to 1,949 s each on 32 vCPUs (AMD EPYC, Intel Xeon).", "PBEsol permittivity and Born charges by perturbation theory in VASP, 4 runs (40 atoms): 1,582 to 3,751 s each on 32 vCPUs (AMD EPYC, Intel Xeon).", "r²SCAN+rVV10 forces on displaced atoms in VASP, 8 runs (40 atoms): 749 to 2,572 s each on 32 vCPUs (AMD EPYC, Intel Xeon).", "r²SCAN+rVV10 forces on a crystal that slides across the grid in VASP, 4 runs (20 to 40 atoms): 368 to 2,127 s each on 16 vCPUs (AMD EPYC, Intel Xeon).", "r²SCAN+rVV10 relaxation under constant forces in VASP, 7 runs (40 atoms): 1,213 to 1,821 s each on 32 vCPUs (AMD EPYC, Intel Xeon).", "PBEsol relaxation under constant forces in VASP, 4 runs (40 atoms): 382 to 481 s each on 32 vCPUs (AMD EPYC, Intel Xeon).", "LDA relaxation in VASP, 3 runs (40 atoms): 595 to 921 s each on 32 vCPUs (AMD EPYC, Intel Xeon).", "LDA forces on displaced atoms in VASP, 4 runs (40 atoms): 551 to 2,533 s each on 32 vCPUs (AMD EPYC).", "LDA permittivity and Born charges by perturbation theory in VASP, 2 runs (40 atoms): 3,087 to 4,607 s each on 32 vCPUs (AMD EPYC).", "LDA relaxation under constant forces in VASP, 6 runs (40 atoms): 347 to 1,289 s each on 32 vCPUs (AMD EPYC, Intel Xeon).", "r²SCAN+rVV10 levels on a fine mesh in VASP (40 atoms): 1,257 s on 32 vCPUs (AMD EPYC).", "PBEsol levels on a fine mesh in VASP, 2 runs (40 atoms): 469 to 507 s each on 32 vCPUs (AMD EPYC, Intel Xeon).", "LDA levels on a fine mesh in VASP (40 atoms): 716 s on 32 vCPUs (AMD EPYC).", "HSE06 single point in VASP, 3 runs (20 to 40 atoms): 344 to 1,169 s each on 32 vCPUs (AMD EPYC).", "dielectric-dependent hybrid single point in VASP (40 atoms): 893 s on 32 vCPUs (AMD EPYC).", "PBEsol relaxation in VASP, 8 runs (20 atoms): 161 to 265 s each on 16 vCPUs (AMD EPYC, Intel Xeon).", "PBEsol forces on displaced atoms in VASP, 4 runs (20 atoms): 767 to 845 s each on 16 vCPUs (AMD EPYC).", "r²SCAN+rVV10 relaxation in VASP, 3 runs (20 atoms): 574 to 1,272 s each on 16 vCPUs (AMD EPYC).", "PBEsol permittivity and Born charges by perturbation theory in VASP, 2 runs (20 atoms): 672 to 1,120 s each on 16 vCPUs (AMD EPYC, Intel Xeon).", "r²SCAN+rVV10 forces on displaced atoms in VASP, 6 runs (20 atoms): 474 to 859 s each on 16 vCPUs (AMD EPYC).", "LDA relaxation in VASP, 2 runs (20 atoms): 174 to 279 s each on 16 vCPUs (AMD EPYC, Intel Xeon).", "LDA forces on displaced atoms in VASP, 2 runs (20 atoms): 485 to 547 s each on 16 vCPUs (AMD EPYC).", "PBEsol levels on a fine mesh in VASP, 2 runs (20 atoms): 190 to 291 s each on 16 vCPUs (AMD EPYC)."]}